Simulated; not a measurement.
{"formula": "SrY2IrO6", "space_group": "P2_1/c", "property": "altermagnetism and spin splitting", "method": {"name": "r²SCAN", "program": "dft", "known_error": "Its classing of a given order agreed with a second analysis for all 137 antiferromagnets in our tests, so it is as sure as the calculated order and structure."}, "notes": ["The values leave out spin–orbit coupling.", "The remaining notes are on the crystal's structure and ground state.", "The magnetic orders were compared without spin–orbit coupling, which is strong on Ir, and can change which is lowest.", "r²SCAN can choose the wrong magnetic order, or give one to a crystal that really has none."], "caution": "The crystal's structure or ground state is in some doubt; see the notes after the results.", "values": {"is_altermagnet": false, "largest_spin_moment_within_a_sphere_μB": 0.48, "best_other_order_less_best_altermagnet_meV_per_magnetic_atom": -7.1}, "structure": {"cell": {"a": 5.515, "b": 5.986, "c": 10, "beta": 123.61}, "sites": [["Y", "4e", 0.213, 0.0373, 0.7203], ["Sr", "2a", 0, 0, 0], ["Ir", "2d", 0.5, 0, 0.5], ["O", "4e", 0.162, 0.1533, 0.4772], ["O", "4e", 0.2251, 0.7359, 0.3835], ["O", "4e", 0.4295, 0.1246, 0.2865]], "relaxed_in": "r²SCAN", "starting_structure": "a guess, made by putting other elements into a known structure and scaling its cell"}, "ground_state": {"method": "r²SCAN", "program": "dft", "energy_above_hull_meV_per_atom": 155, "magnetic_order": "antiferromagnetic"}, "notes_on_the_results": {"notes": ["In the calculated order, spins are opposed in all of the Ir–Ir pairs at 5.51 Å and in half at 5.82 Å. The real crystal's pattern can be another.", "It isn't an altermagnet, since a translation takes one spin's atoms to the other's, which makes the two spins' bands the same at every k-point. Of the orders that were searched, the best altermagnet lies 7.1 meV per Ir higher. That compares the best order of each sort on the structure and k-points of the search's rougher runs, and so leaves out what each gains by relaxing.", "The remaining notes are on the crystal's structure and ground state.", "The crystal's relaxation moved far from the starting structure.", "The ground state's band edges weren't searched for again with spin–orbit coupling, so its gap with that may be too wide.", "Without a U, the gap in r²SCAN of a compound with moments on an open d shell can be several times too narrow.", "Spin–orbit coupling takes the ground state's largest spin moment from 0.48 to 0.33 μB."]}}